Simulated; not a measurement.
{"property": "ideal biaxial strength", "host": "NiAl", "host_structure": "B2", "load": "biaxial tension in (1 1 0)", "series": ["Ideal strengths of B2 NiAl", "The ideal strength of B2 crystals in biaxial tension in (1 1 0)"], "definition": "The crystal is stretched equally along x and y, in (1 1 0), as in a strained film. It is free along the normal, and its atoms relax. The stress is the mean of xx and yy. The x axis is along [0 0 1]. The ideal strength is the first peak of the true stress against the engineering strain, along a path that keeps the cell's periodicity and the symmetry that the load leaves. It is an upper bound for a crystal with no defects, and real ones usually fail far below it.", "method": "r²SCAN, PBEsol and RPBE each relaxed the crystal and followed its own path, in VASP 6.6.1 (a patched build), in a cell of 2 atoms with 6,750 k-points and Methfessel–Paxton smearing of 0.2 eV. All values are from plane waves to 600 eV and the PAW datasets Ni_sv_GW and Al. Stresses were corrected for the basis's Pulay stress. An optimiser of ours relaxed whatever the load's symmetry leaves free, until what was left should change the stress by about 1% or 0.02 GPa, though a point, even the peak, can be some 6% high where the crystal is about to give way. The highest point was then nudged, within that symmetry, and relaxed again more tightly. A fall of under 2% or 0.12 GPa isn't counted as a peak. The peak is the highest calculated point, so its strain can be off by half a step, and its stress can be about 2% low. The runs had no spin, and at the highest stress a start from parallel moments found no lower state. r²SCAN's path was tested near its highest stress, and further back if it was unstable there. The test took the phonons by finite displacements (Phonopy), at the 16 wavevectors of a supercell of 32 atoms with 192 k-points, and long waves in every direction from the elastic constants under that stress. It misses instabilities at other wavevectors, and any that has healed by that strain. Wavevectors are in the conventional cell's reciprocal vectors. There is no spin–orbit coupling, zero-point motion or temperature.", "known_errors": "Values of this sort haven't been checked against measurements. In a sample of cases, a finer k-mesh with less smearing moved most peaks by under 1%, but several metals' by up to 7%. Where a curve pauses, the mesh can also decide whether that pause counts as the first peak, and so change the value severalfold. Single points in a second code, our DFT code, on the same structures gave most peak stresses within 2%, and all over 1 GPa within 6%. A metal's first slope is less certain than its peak. ", "peak_stress_GPa": {"r2SCAN": 20.6, "PBEsol": 19.3, "RPBE": 16.7}, "agreement": "The methods span 3.9 GPa, or 21% of their mean size.", "strain_at_the_peak_percent": {"r2SCAN": 12.0, "PBEsol": 12.0, "RPBE": 12.0}, "how_the_path_ends": {"r2SCAN, PBEsol and RPBE": "The stress passes through a smooth peak."}, "earlier_instability": "In r²SCAN no tested phonon or long wave is clearly unstable at a strain of 10.0%, where the stress is 97% of its highest.", "peak_stress_over_modulus_under_this_load_r2SCAN": 0.057, "unstrained_crystal": {"space_group": "Pm-3m (221)", "conventional_cell_to_which_the_indices_refer": {"r2SCAN": {"a_ang": 2.86}, "PBEsol": {"a_ang": 2.864}, "RPBE": {"a_ang": 2.916}}, "modulus_under_this_load_from_the_elastic_constants_r2SCAN_GPa": 362, "the_same_from_a_parabola_through_the_path's_first_three_points_r2SCAN_GPa": 357, "structure_r2SCAN": {"cell_ang": [[0.0, 2.023, 2.023], [0.0, -2.023, 2.023], [2.86, 0.0, 0.0]], "atoms_ang": ["Ni 0.000 0.000 0.000", "Al 1.430 0.000 2.023"]}}, "path_r2SCAN": {"columns": ["strain_percent", "stress_GPa", "energy_meV_per_atom", "volume_change_percent", "strain_along_z_percent", "the_Ni–Al_bond_that_stretches_most_ang"], "rows": ["0.0 | 0.01 | 0.0 | 0.0 | 0.0 | 2.477", "0.8 | 2.76 | 1.6 | 1.1 | -0.5 | 2.497", "2.0 | 6.46 | 9.8 | 2.7 | -1.3 | 2.527", "4.0 | 11.6 | 36.8 | 5.4 | -2.6 | 2.576", "6.0 | 15.5 | 77.4 | 8.0 | -3.9 | 2.626", "8.0 | 18.3 | 128.1 | 10.4 | -5.4 | 2.675", "10.0 | 20.0 | 185.6 | 12.6 | -7.0 | 2.725", "12.0 | 20.6 | 246.5 | 14.3 | -8.9 | 2.774", "13.0 | 20.5 | 277.1 | 15.0 | -9.9 | 2.799", "14.0 | 19.8 | 306.9 | 15.4 | -11.2 | 2.824"]}, "tests_of_stability_r2SCAN": {"columns": ["strain_percent", "lowest_phonon", "stiffness_of_the_softest_long_wave_GPa"], "rows": ["10.0 | 0.52 THz at q = (0, 0.5, 0.5) | -0.6"]}, "path_PBEsol_strain_percent_and_stress_GPa": "0.0 0.03; 0.8 2.67; 2.0 6.17; 4.0 11.1; 6.0 14.7; 8.0 17.3; 10.0 18.9; 12.0 19.3; 13.0 19.0; 14.0 18.2", "path_RPBE_strain_percent_and_stress_GPa": "0.0 -0.01; 0.8 2.28; 2.0 5.37; 4.0 9.58; 6.0 12.8; 8.0 15.0; 10.0 16.4; 12.0 16.7; 13.0 16.4; 14.0 15.6", "at_the_highest_stress_r2SCAN": {"space_group": "Cmmm (65)", "stresses_xx_yy_zz_yz_xz_xy_GPa_tension_positive": [13.6, 27.7, 0.0, 0.0, 0.0, 0.0], "bonds_in_the_cell_with_their_lengths_unstrained_and_here_ang": ["1 Ni–Ni: 2.86 to 3.20", "1 Al–Al: 2.86 to 3.20", "4 Ni–Al: 2.48 to 2.77", "2 Ni–Ni: 2.86 to 2.92", "2 Al–Al: 2.86 to 2.92", "4 Ni–Al: 2.48 to 2.44"], "structure": {"cell_ang": [[0.0, 2.265, 1.843], [0.0, -2.265, 1.843], [3.204, 0.0, 0.0]], "atoms_ang": ["Ni 0.000 0.000 0.000", "Al 1.602 0.000 1.843"]}}, "run_times": ["r²SCAN relaxation of the crystal, in VASP (2 atoms): 230 s on 16 vCPUs (AMD EPYC).", "r²SCAN relaxations along the path, in VASP (2 atoms): 1,191 s on 16 vCPUs (AMD EPYC).", "r²SCAN single point at the peak, and a trial of moments, in VASP (2 atoms): 449 s on 16 vCPUs (AMD EPYC).", "r²SCAN phonons and stiffness of the unstrained crystal, in VASP (32 atoms): 2,996 s on 32 vCPUs (AMD EPYC).", "r²SCAN phonons and stiffness of the strained crystal, in VASP (32 atoms): 11,155 s on 32 vCPUs (Intel Xeon).", "PBEsol relaxation of the crystal, in VASP (2 atoms): 21 s on 16 vCPUs (AMD EPYC).", "PBEsol relaxations along the path, in VASP (2 atoms): 626 s on 16 vCPUs (AMD EPYC).", "RPBE relaxation of the crystal, in VASP (2 atoms): 35 s on 16 vCPUs (AMD EPYC).", "RPBE relaxations along the path, in VASP (2 atoms): 376 s on 16 vCPUs (AMD EPYC)."]}